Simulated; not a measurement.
{"formula": "V3MnRu4", "space_group": "R-3m", "property": "plasma frequency and Fermi velocity", "method": {"name": "r²SCAN", "program": "The DFT code and BoltzTraP2 26.3.1", "known_error": "In our tests on 28 metals, its plasma frequencies missed the measured ones by 13% in the median and were mostly too high, most of all in the magnets Fe and FeSn, at 1.7 and 2.6 times the measured."}, "notes": ["BoltzTraP2 interpolated the bands from 765 irreducible k-points. The sums over the Fermi surface are at 300 K, without spin–orbit coupling. The plasma frequency is Drude's, unscreened. All electrons are taken to have one mean free path λ, which isn't calculated. Correlations that make electrons heavier are left out.", "These are the figures of the magnetic order that is given, and can change much with that order.", "The remaining notes are on the crystal's structure and ground state.", "r²SCAN can give a metal moments that are too large, or that the real one lacks, and can choose the wrong order."], "structure": {"cell": {"a": 4.24, "c": 20.687}, "sites": [["V", "3a", 0, 0, 0], ["V", "6c", 0, 0, 0.246], ["Mn", "3b", 0, 0, 0.5], ["Ru", "6c", 0, 0, 0.121], ["Ru", "6c", 0, 0, 0.3712]], "relaxed_in": "r²SCAN", "starting_structure": "a guess, made by putting other elements into another crystal's structure, and relaxing or resizing it with learned potentials"}, "values": {"plasma_frequency_eV": 2.52, "rms_fermi_velocity_1e5_m_per_s": 2.4, "resistivity_times_mean_free_path_1e-16_ohm_m2": 22.2, "lowest_plasma_frequency_eV": 1.83, "highest_plasma_frequency_eV": 2.8, "resistivity_times_mean_free_path_along_best_axis_1e-16_ohm_m2": 17.1, "resistivity_times_mean_free_path_along_worst_axis_1e-16_ohm_m2": 55.6}, "ground_state": {"method": "r²SCAN", "program": "dft", "energy_above_hull_meV_per_atom": 0, "magnetic_order": "antiferromagnetic"}, "notes_on_the_results": {"notes": ["The plasma frequency is 2.80 eV in the ab plane and 1.83 along c, with a root mean square of 2.52. On their own k-mesh, these sums have 0.57 states per eV and atom at the Fermi level.", "The resistivity times λ is 17.1 × 10⁻¹⁶ Ω m² in the ab plane and 55.6 along c, with a harmonic mean of 22.2."]}, "run_times": {"this_property": ["r²SCAN single point with band energies, 8 runs (16 atoms, 432 k-points, spin-polarised): from 29 s (bands at 49 k-points) to 2.1 min (bands at 320 k-points) on 16 vCPUs, summing to 9.0 min.", "BoltzTraP2, band interpolation and Boltzmann transport, 4 runs (16 atoms, 22 bands): from 6 s (49 irreducible k-points) to 15 s (765 irreducible k-points) on 4 vCPUs (AMD EPYC), summing to 38 s.", "Together these used 2.4 vCPU-hours."]}}